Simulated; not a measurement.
{"formula": "Mn6AlGe", "space_group": "Pm-3", "property": "altermagnetism and spin splitting", "method": {"name": "r²SCAN", "program": "dft", "known_error": "Its classing of a given order agreed with a second analysis for all 137 antiferromagnets in our tests, so it is as sure as the calculated order and structure."}, "notes": ["In the calculated order, spins are opposed in all of the Mn–Mn pairs at 2.34 Å and in none at 2.50 Å. The real crystal's pattern can be another.", "The remaining notes are on the crystal's structure and ground state.", "r²SCAN can give a metal moments that are too large, or that the real one lacks, and can choose the wrong order.", "r²SCAN's large moments on Mn made several metals' volumes over 5% too large in our tests."], "caution": "The crystal's structure or ground state is in some doubt; see the notes after the results.", "values": {"is_altermagnet": false, "largest_spin_moment_within_a_sphere_μB": 3.31}, "structure": {"cell": {"a": 4.842}, "sites": [["Mn", "6f", 0.2583, 0, 0.5], ["Al", "1a", 0, 0, 0], ["Ge", "1b", 0.5, 0.5, 0.5]], "relaxed_in": "r²SCAN", "starting_structure": "a guess, made by putting other elements into another crystal's structure, and relaxing or resizing it with learned potentials"}, "ground_state": {"method": "r²SCAN", "program": "dft", "energy_above_hull_meV_per_atom": 74, "magnetic_order": "antiferromagnetic"}, "notes_on_the_results": {"notes": ["It isn't an altermagnet, since a translation takes one spin's atoms to the other's, which makes the two spins' bands the same at every k-point. None of the orders that were searched is one.", "The remaining notes are on the crystal's structure and ground state.", "Another structure of this formula, one built by analogy with a form of Ni₆AlGe, in space group P4/mmm, lies 41 meV per atom below the crystal.", "In its magnetic order, a distortion strains the crystal by up to 0.6% and shifts atoms by up to 0.02 Å, which is averaged out in the structure that is given."]}}